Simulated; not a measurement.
{"reaction": "WOClI3 + HI → WOI4 + HCl", "what": "Protolysis in the gas: the I of HI takes the place of Cl on W, and that leaves with its H.", "about": "One reaction of two uncharged molecules in the gas. The first is a precursor for atomic layer or chemical vapour deposition, a fragment of one or the product of its earlier exchanges, and the other a co-reactant, etchant, by-product or radical that it may meet. Such reactions run where doses overlap, and are only analogues of those on a surface. The reaction was listed by rule, so the same pair may react faster in another way, and its molecules may never have been made. Each is taken as a monomer, though some, such as BH3 and many of Al's, dimerise. Formulas show which atoms are joined, and no multiple bonds.", "method": {"program": "PySCF 2.15.1, in Gaussian basis sets with density fitting. Elements beyond Kr have scalar-relativistic core potentials, and lighter ones no relativity.", "search": "The learned potential OrbMol-v2 searched each molecule's shapes, conformers and spins. It sought the path from random guesses with the bonds half made, and by drawing the free molecules together, and followed each saddle down on both sides. Isomers of one complex are taken to interconvert freely.", "structures": "The lowest few forms of each molecule and the lowest path's saddles were relaxed in ωB97X-D3(BJ), in def2-TZVP with def2-SVP on C and H. So were that path's intermediates, and the reactants' complex and the deepest one where the potential binds them by over 34 kJ/mol, in one whole spin. That functional also gave the harmonic vibrations (by finite differences), the dipoles, the Mayer bond orders and the Hirshfeld charges, whose free atoms are spherical, spin-restricted Hartree–Fock ones.", "energies": "Single points on those structures in def2-TZVPD, with no counterpoise correction. ωB97M-V is the main method, and each molecule has the spin that is lowest in it. Open shells are unrestricted, and so is a singlet saddle, pair's complex or molecule with a partly filled d shell, where ωB97X-D3(BJ) finds that lower. Those states were tested for stability only in that functional, from which the others start. The d⁰ molecules of Cr, Ru and Os were tested too, unless a doubt says otherwise, but are taken as open shells only where all four functionals prefer that by 8 kJ/mol or more, since exact exchange favours it. Other singlet molecules are restricted and untested. r²SCAN has no exact exchange, and usually puts barriers too low. Spin–orbit coupling is left out, but for the levels of free O, OH and halogen atoms, which are from separate first-order PBE0 runs in our DFT code.", "CCSD(T)": "On restricted Hartree–Fock orbitals with a frozen core, in def2-TZVPP, plus MP2's change on going to def2-QZVPP. It isn't extrapolated to a complete basis. Transition metals' outer s and p shells, and the d shells of Ga to Br and In to I, are correlated in these valence bases with no counterpoise correction, which overbinds their saddles and complexes (by up to 26 kJ/mol, or 39%, in a few tests in MP2).", "thermal_terms": "Ideal gases at 1 bar, of rigid rotors with unscaled harmonic vibrations, each in one conformer. The entropy of modes under about 100 cm⁻¹ is damped by Grimme's formula. All the methods share these terms.", "rates": "Transition-state theory from the free reactants over each saddle, with Eckart's tunnelling. That is in series with their meeting, as hard spheres 5 Å across, and with the products' parting, by detailed balance with such a meeting (or for a single product, with its falling apart at kT/h). They're forward rates, in the limit of high pressure, with any complex in a steady state. An error of 10 kJ/mol changes one eightfold at 300 °C. The shared entropies' error can be tenfold too, and isn't in the spread."}, "known_errors": ["Against measurements on small molecules, ωB97M-V missed three of our five marks. Its reaction enthalpies are off by 7 kJ/mol on average (8%) in 27 cases with no transition metal, which passed, and by 20 (24%) in 14 with one, which missed. Its 16 rates of abstraction are off threefold on average, which passed. Its 12 other rates are off twentyfold, and their changes between like cases by 106%, which missed. The worst are its only two of transition metals: Ti(NMe2)4 with NH3 is ten million times too slow, for no known reason, and Fe(CO)4 with H2, which changes spin, 20,000 times too fast. Its 20 activation energies are off by 7 kJ/mol (42%), which missed. In that order CCSD(T), which lacks that Ti case, is off by 6%, 16%, elevenfold, eightfold and 21%. Four more cases have no calculated rate. Nearly all the rates are of silanes and germanes, and none is of Mo, W, Ru, Rh or Ir, nor of an exchange between centres, a silylation, an addition to an oxo or a transfer of O.", "In 47 random cases with a rate, most of them small, a separate search from other random starts gave one over ten times higher in 1 (2%), by 300,000 times, and over ten times lower in 2.", "DFT refines only the potential's lowest saddle for a stage, unless that fails. "], "molecules": {"WOClI3": {"spin": "singlet", "reacting_bonds": ["W–Cl 2.28 Å, order 1.09"], "charges_e": ["W +0.53"], "dipole_D": 0.79, "symmetry_number": 1}, "HI": {"spin": "singlet", "reacting_bonds": ["H–I 1.61 Å, order 0.99"], "dipole_D": 0.51, "symmetry_number": 1}, "WOI4": {"spin": "singlet", "reacting_bonds": ["W–I 2.63 Å, order 1.11"], "charges_e": ["W +0.48"], "dipole_D": 0.79, "symmetry_number": 4}, "HCl": {"spin": "singlet", "reacting_bonds": ["H–Cl 1.28 Å, order 0.99"], "dipole_D": 1.26, "symmetry_number": 1}}, "reaction_enthalpy_at_298_K_kJ_mol": {"ωB97M-V": 10.3, "PW6B95-D3(BJ)": 2.2, "PBE0-D3(BJ)": 2.9, "r²SCAN-D4": 10.6, "CCSD(T)": -0.4, "range": "11.0 kJ/mol, of values near zero", "signs": "too near zero to tell"}, "of_which_zero_point_kJ_mol": 1.7, "reaction_entropy_at_298_K_J_mol_K": -14.8, "ωB97M-V_reaction_free_energy_at_1_bar_kJ_mol": {"100 °C": 16.2, "200 °C": 18.1, "300 °C": 20.0, "400 °C": 22.1}, "paths": [{"whole_spin": "singlet", "tries": 192, "path": "The lowest found. A lower one may exist.", "stages": [{"saddle_between": "the reactants' complex and the products' complex, by descents in DFT", "imaginary_mode_cm-1": "410i", "enthalpy_over_the_free_reactants_at_298_K_kJ_mol": {"ωB97M-V": 47.0, "PW6B95-D3(BJ)": 30.1, "PBE0-D3(BJ)": 29.8, "r²SCAN-D4": 36.8, "CCSD(T)": 29.4, "range": "17.6 kJ/mol, 51% of their mean size", "signs": "agree"}, "of_which_zero_point_kJ_mol": -0.6, "entropy_at_298_K_J_mol_K": -162.2, "parting": ["W–Cl 2.56 Å, order 0.69", "H–I 1.71 Å, order 0.71"], "forming": ["W–I 2.95 Å, order 0.52", "H–Cl 1.85 Å, order 0.20"], "charge_on_the_first_reactants_atoms_e": -0.14, "structure_Å": "W 0.00 0.00 0.00; Cl 2.33 -0.52 -0.92; I 0.23 -1.74 1.86; I -0.78 -1.60 -1.93; I 1.25 1.98 1.18; O -1.53 0.61 0.29; I 0.33 1.81 -2.30; H 1.68 0.81 -2.03"}]}], "rates": {"°C": [100, 200, 300, 400], "log10_rate_constant_cm3_per_molecule_and_s": {"ωB97M-V": [-21.5, -19.9, -18.9, -18.2], "PW6B95-D3(BJ)": [-19.1, -18.1, -17.4, -16.9], "PBE0-D3(BJ)": [-19.0, -18.0, -17.3, -16.8], "r²SCAN-D4": [-20.0, -18.8, -18.0, -17.4], "CCSD(T)": [-19.0, -18.0, -17.3, -16.8], "range": [2.5, 1.9, 1.6, 1.4]}, "ωB97M-V_log10_chance_per_collision": [-11.8, -10.3, -9.3, -8.6], "ωB97M-V_limited_at_300_°C_by": "a saddle", "ωB97M-V_tunnelling_factor_at_the_highest_saddle": [1.1, 1.1, 1.1, 1.0]}, "run_times": ["search over shapes, conformers and spins, with the learned potential OrbMol-v2, 4 runs (2 to 6 atoms): 7 to 22 s each on 4 vCPUs (AMD EPYC, Intel Xeon).", "ωB97X-D3(BJ) relaxations and vibrations, and single points in four functionals, in PySCF, 2 runs (6 atoms): 602 to 879 s each on 8 vCPUs (AMD EPYC).", "ωB97X-D3(BJ) relaxations and vibrations, and single points in four functionals, in PySCF, 2 runs (2 atoms): 8 to 11 s each on 4 vCPUs (AMD EPYC).", "search for a reaction's path, with the learned potential OrbMol-v2, 2 runs (8 atoms): 172 to 252 s each on 16 vCPUs (AMD EPYC).", "ωB97X-D3(BJ) saddle search and vibrations, and single points in four functionals, in PySCF (8 atoms): 2,851 s on 16 vCPUs (AMD EPYC).", "CCSD(T) in a triple-zeta basis, and MP2 in that and a quadruple-zeta one, in PySCF (8 atoms): 5,319 s on 32 vCPUs (AMD EPYC).", "CCSD(T) in a triple-zeta basis, and MP2 in that and a quadruple-zeta one, in PySCF, 2 runs (6 atoms): 2,604 to 3,311 s each on 16 vCPUs (AMD EPYC).", "CCSD(T) in a triple-zeta basis, and MP2 in that and a quadruple-zeta one, in PySCF, 2 runs (2 atoms): 4 to 5 s each on 4 vCPUs (AMD EPYC)."]}